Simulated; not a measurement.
{"material": "P4₂/mnm MoO₂(100) on Fm-3m RbF(100)", "family": "metals on semiconductors and insulators", "design": {"substrate": "RbF", "film": "MoO2 P4_2/mnm", "fit": 1}, "method": "One abrupt interface between two stoichiometric slabs in vacuum, at 0 K, with the film strained to the substrate. Each crystal was relaxed beforehand in r²SCAN+rVV10 in VASP. The learned potential PET-MAD ranked its faces and endings, and with D3 chose the arrangement, and but for a ferromagnet set the film's thinning and inner displacements and each slab's far face, which DFT holds as they are. r²SCAN+rVV10 in our DFT code (PAW, 480 eV, dipole correction) relaxed up to 6 Å on each side of the interface, and the same atoms of each slab alone, for up to three pairs of endings. The values are those of the pair with the highest work of separation less what its two cuts cost in the potential. Band edges are those of the unstrained bulk crystals in HSE06, plus any spin–orbit shift from r²SCAN in VASP, lined up by the atoms' potentials in each slab's middle, and followed to the interface along any field there.", "check_against_measurements": {"summary": "The barriers were compared with published measurements on 249 pairs, whatever face was measured and with a pair's two barriers related by its measured gap, and were 0.45 eV off for electrons and 0.53 for holes (root mean square), with the largest misses on wide gaps. Their differences between two substrates under one metal beat predicting none, though for electrons only narrowly without the gaps of over 5 eV, but those between two metals on one substrate didn't: they were 0.44 eV off against 0.38, though 70% of those measured at 0.2 eV or more had the right sign. The works were compared with those of 62 pairs, mostly from liquid drops on ceramics or glass and then raised by 28% (the median by which the solid metals' calculated surface energies exceed their liquids' measured surface tensions), and were 0.76 J/m² too high on average, most of all on nitrides, SiC and diamond, and their differences were worse than predicting none (1.04 against 0.54 J/m²). The dipole is unchecked. Where two metals' barriers were calculated to differ by 0.65 eV or more, the measured difference was typically a third of that, so a ranking of metals is the calculation's, and may not hold in real contacts. The 25 electron barriers that were calculated at 0.6 eV or less, with 1.5 eV or more for holes, were 0.5 eV too low on average. About a fifth of the library was added after this comparison: most of its magnets, ordered alloys and semimetals, every crystal of over 24 atoms, and those with Pr, Nd or a noble gas. Eleven electron barriers with those metals, seven of them Cr's, were then 0.77 eV off, or 0.43 without Cr on BN, which was 2.2 eV too low. Three more were stopped unfinished.", "properties": {"electron barrier": {"bar": "missed, with an error in a change of substrate of 0.63 eV, against a bar of 0.40 and 1.31 for predicting no change", "least_change_taken_as_resolved": "0.65 eV"}, "hole barrier": {"bar": "missed, with an error in a change of substrate of 0.80 eV, against a bar of 0.40 and 1.71 for predicting no change", "least_change_taken_as_resolved": "0.8 eV"}}, "failed": {"a barrier's change between two metals on one substrate": "an error of 0.44 eV, against a bar of 0.40 and 0.38 for predicting no change", "work of separation": "an error in a change of 1.04 J/m², against a bar of 0.45 and 0.54 for predicting no change"}}, "warnings": ["Nothing tests whether the two crystals would react, or whether this interface could be grown. Other faces, endings or oxygen contents can give very different values."], "caution": "Some of these results are doubtful; see the notes after them.", "substrate": {"formula": "RbF", "space_group": "Fm-3m", "lattice_lengths_A": [5.588, 5.588, 5.588], "face": "(100)", "cells_in_the_ending": 1, "outer_planes_before_relaxing": "RbF, RbF at 2.8 Å", "hse06_gap_eV": 7.74, "spin_orbit_coupling_included": true, "bare_ionisation_energy_eV": 7.3, "bare_electron_affinity_eV": -0.44}, "film": {"formula": "MoO2", "space_group": "P4_2/mnm", "lattice_lengths_A": [4.912, 4.912, 2.706], "face": "(100)", "cells_in_the_ending": 1, "outer_planes_before_relaxing": "O, Mo at 1.1 Å, O at 2.1 Å, O at 2.5 Å", "bare_work_function_eV": 6.24}, "fit": "6 cells of MoO₂(100) on 5 of RbF(100), with [01-1] along [001], in 78.1 Å² and 160 atoms; the film is strained by +1.1% and −3.2% in the plane and +1.5% along its normal", "values": {"electron_barrier_eV": 6.35, "hole_barrier_eV": 1.39, "work_of_separation_J_per_m2": 0.18, "shortest_distance_across_A": 2.92, "interface_dipole_eV": 0.33}, "standard_errors": {}, "definitions": {"electron_barrier_eV": "The substrate's conduction edge less the Fermi level.", "hole_barrier_eV": "The Fermi level less the substrate's valence edge.", "work_of_separation_J_per_m2": "The energy to part the interface into two relaxed slabs, with the film still strained.", "shortest_distance_across_A": "The shortest distance between an atom of the substrate and one of the film.", "interface_dipole_eV": "How far joining raises the film's levels against the substrate's, from where a common vacuum level puts them."}, "search": ["the learned potential PET-MAD, with D3's dispersion, relaxed 32 placings, and has a work of separation of 0.27 J/m² for this one", "RbF ends, before relaxing and in one cell of its face, in RbF, RbF at 2.8 Å", "MoO₂ ends, before relaxing and in one cell of its face, in O, Mo at 1.1 Å, O at 2.1 Å, O at 2.5 Å"], "other_endings": [], "bonding": "shortest distance across 2.92 Å (O–Rb, the film's atom first); contacts within 1.17 times their covalent radii and 0.7 Å of both atoms' shortest: O–Rb 6.4 per nm² at 2.92–3.32 Å", "structure": {"cell_A": [[3.951, 3.951, 0.0], [-11.854, 7.903, 0.0], [0.0, 0.0, 46.08]], "symbols": "Rb F Rb F Rb F Rb F Rb F Rb F Rb F Rb F Rb F Rb F Rb F Rb F Rb F Rb F Rb F Rb F Rb F Rb F Rb F Rb F Rb F Rb F Rb F Rb F Rb F Rb F Rb F Rb F Rb F Rb F Rb F Rb F Rb F Rb F Rb F O Mo O O Mo O O Mo O O Mo O O Mo O O Mo O O Mo O O Mo O O Mo O O Mo O O Mo O O Mo O O Mo O O Mo O O Mo O O Mo O O Mo O O Mo O O Mo O O Mo O O Mo O O Mo O O Mo O O Mo O O Mo O O Mo O O Mo O O Mo O O Mo O O Mo O", "substrate_atoms": 70, "positions_from_the_learned_potential_A": [[-7.9, 7.9, 6.78], [-5.93, 9.88, 6.83], [-5.92, 9.89, 9.58], [0.0, 0.0, 9.55], [-7.9, 7.9, 12.38], [-5.93, 9.88, 12.38], [-5.93, 9.88, 15.17], [-3.95, 7.9, 15.17], [-7.9, 7.9, 17.96], [-5.93, 9.88, 17.96], [-5.91, 9.86, 20.81], [-7.88, 7.88, 20.75], [-7.87, 7.87, 23.71], [-5.89, 9.84, 23.49], [-3.95, 3.95, 6.78], [-1.98, 5.93, 6.83], [-1.97, 5.94, 9.58], [-3.95, 7.91, 9.55], [-3.95, 3.95, 12.38], [-1.98, 5.93, 12.38], [-1.98, 5.93, 15.17], [-0.0, 3.95, 15.17], [-3.95, 3.95, 17.96], [-1.98, 5.93, 17.96], [-1.95, 5.91, 20.76], [-3.93, 3.94, 20.73], [-3.9, 3.94, 23.67], [-1.91, 5.91, 23.39], [-3.95, 7.9, 6.78], [-5.93, 5.93, 6.83], [-5.92, 5.94, 9.58], [-7.9, 7.91, 9.55], [-3.95, 7.9, 12.38], [-5.93, 5.93, 12.38], [-5.93, 5.93, 15.17], [-3.95, 3.95, 15.17], [-3.95, 7.9, 17.96], [-5.93, 5.93, 17.96], [-5.89, 5.93, 20.81], [-3.92, 7.91, 20.74], [-3.86, 7.91, 23.66], [-5.83, 5.93, 23.48], [0.0, 0.0, 6.78], [-9.88, 9.88, 6.83], [-9.87, 9.89, 9.58], [0.0, 3.96, 9.55], [0.0, 0.0, 12.38], [-9.88, 9.88, 12.38], [1.98, 1.98, 15.17], [-7.9, 7.9, 15.17], [0.0, 0.0, 17.96], [1.98, 1.98, 17.96], [-9.87, 9.83, 20.8], [-7.91, 11.81, 20.74], [-7.93, 11.78, 23.65], [-9.9, 9.8, 23.48], [0.0, 3.95, 6.78], [-1.98, 1.98, 6.83], [-1.97, 1.98, 9.58], [-3.95, 3.96, 9.55], [-0.0, 3.95, 12.38], [-1.98, 1.98, 12.38], [-1.98, 1.98, 15.17], [3.95, 3.95, 15.17], [-0.0, 3.95, 17.96], [-1.98, 1.98, 17.96], [-1.98, 1.94, 20.79], [0.01, 3.9, 20.73], [-0.01, 3.88, 23.63], [-2.0, 1.9, 23.44], [3.74, 4.01, 39.3], [-8.01, 10.55, 37.98], [-8.82, 8.93, 37.15], [-6.76, 10.92, 36.66], [-10.0, 8.55, 35.53], [-8.61, 7.51, 34.54], [-11.26, 8.18, 34.15], [-8.01, 10.54, 33.07], [-8.73, 8.92, 32.02], [-6.79, 10.91, 31.64], [-9.97, 8.45, 30.61], [-8.56, 7.57, 29.47], [-11.23, 8.16, 29.01], [-8.07, 10.45, 28.2], [-7.85, 9.21, 26.74], [-0.87, 2.7, 39.3], [-0.76, 1.33, 37.98], [2.38, 3.66, 37.15], [0.48, 1.7, 36.66], [1.19, 3.28, 35.53], [-9.27, 10.15, 34.54], [-0.06, 2.91, 34.15], [-0.77, 1.32, 33.07], [2.48, 3.72, 32.02], [0.54, 1.74, 31.56], [1.21, 3.43, 30.62], [-9.32, 10.12, 29.53], [0.06, 2.98, 29.02], [-0.78, 1.41, 28.13], [3.12, 3.85, 26.93], [-2.19, 7.97, 39.3], [-2.08, 6.59, 37.98], [-2.89, 4.98, 37.15], [-0.83, 6.96, 36.66], [-4.07, 4.6, 35.53], [-2.69, 3.56, 34.54], [-5.33, 4.23, 34.15], [-2.08, 6.59, 33.07], [-2.79, 5.03, 32.02], [-0.78, 7.0, 31.55], [-4.06, 4.75, 30.62], [-2.74, 3.53, 29.54], [-5.2, 4.3, 29.0], [-2.11, 6.68, 28.14], [-2.19, 5.15, 26.95], [-1.53, 5.33, 39.3], [-1.42, 3.96, 37.98], [-2.23, 2.35, 37.15], [-0.18, 4.33, 36.66], [0.54, 5.92, 35.53], [1.92, 4.88, 34.54], [-0.72, 5.55, 34.15], [-1.42, 3.96, 33.07], [-2.14, 2.33, 32.01], [-0.21, 4.32, 31.64], [0.57, 5.81, 30.6], [1.96, 4.94, 29.46], [-0.7, 5.53, 29.01], [-1.49, 3.87, 28.2], [-1.23, 2.65, 26.74], [-6.8, 6.65, 39.3], [-6.69, 5.28, 37.98], [-3.55, 7.61, 37.15], [-5.44, 5.65, 36.66], [-4.73, 7.24, 35.53], [-3.35, 6.19, 34.54], [-5.99, 6.86, 34.15], [-6.69, 5.27, 33.07], [-3.46, 7.6, 32.02], [-5.48, 5.64, 31.63], [-4.7, 7.13, 30.61], [-3.3, 6.25, 29.47], [-5.96, 6.84, 29.0], [-6.76, 5.18, 28.2], [-2.6, 7.89, 26.74], [-7.46, 9.28, 39.3], [-7.35, 7.91, 37.98], [-8.16, 6.3, 37.15], [-6.1, 8.28, 36.66], [-5.39, 9.87, 35.53], [-4.0, 8.83, 34.54], [-6.65, 9.5, 34.15], [-7.35, 7.91, 33.07], [-8.06, 6.35, 32.03], [-6.05, 8.32, 31.55], [-5.37, 10.02, 30.62], [-4.05, 8.8, 29.54], [-6.52, 9.57, 29.01], [-7.37, 8.0, 28.13], [-7.47, 6.48, 26.95]], "relaxed_positions_A": [[-7.9, 7.9, 6.78], [-5.93, 9.88, 6.83], [-5.92, 9.89, 9.58], [0.0, 0.0, 9.55], [-7.9, 7.9, 12.38], [-5.93, 9.88, 12.38], [-5.93, 9.88, 15.17], [-3.95, 7.9, 15.17], [-7.9, 7.9, 17.96], [-5.93, 9.88, 17.96], [-5.93, 9.86, 20.78], [-7.91, 7.89, 20.78], [-7.93, 7.87, 23.57], [-5.95, 9.84, 23.6], [-3.95, 3.95, 6.78], [-1.98, 5.93, 6.83], [-1.97, 5.94, 9.58], [-3.95, 7.91, 9.55], [-3.95, 3.95, 12.38], [-1.98, 5.93, 12.38], [-1.98, 5.93, 15.17], [0.0, 3.95, 15.17], [-3.95, 3.95, 17.96], [-1.98, 5.93, 17.96], [-1.95, 5.95, 20.75], [-3.93, 3.98, 20.78], [-3.87, 4.0, 23.56], [-1.88, 6.0, 23.47], [-3.95, 7.9, 6.78], [-5.93, 5.93, 6.83], [-5.92, 5.94, 9.58], [-7.9, 7.91, 9.55], [-3.95, 7.9, 12.38], [-5.93, 5.93, 12.38], [-5.93, 5.93, 15.17], [-3.95, 3.95, 15.17], [-3.95, 7.9, 17.96], [-5.93, 5.93, 17.96], [-5.9, 5.94, 20.78], [-3.93, 7.93, 20.77], [-3.88, 7.95, 23.56], [-5.83, 5.97, 23.58], [0.0, 0.0, 6.78], [-9.88, 9.88, 6.83], [-9.87, 9.89, 9.58], [0.0, 3.96, 9.55], [0.0, 0.0, 12.38], [-9.88, 9.88, 12.38], [1.98, 1.98, 15.17], [-7.9, 7.9, 15.17], [0.0, 0.0, 17.96], [1.98, 1.98, 17.96], [-9.9, 9.84, 20.76], [-7.92, 11.81, 20.74], [-7.98, 11.78, 23.49], [-9.98, 9.81, 23.54], [0.0, 3.95, 6.78], [-1.98, 1.98, 6.83], [-1.97, 1.98, 9.58], [-3.95, 3.96, 9.55], [0.0, 3.95, 12.38], [-1.98, 1.98, 12.38], [-1.98, 1.98, 15.17], [3.95, 3.95, 15.17], [0.0, 3.95, 17.96], [-1.98, 1.98, 17.96], [-1.99, 1.96, 20.73], [-0.01, 3.93, 20.77], [-0.04, 3.91, 23.54], [-2.03, 1.92, 23.44], [3.72, 4.02, 38.71], [-8.03, 10.55, 37.38], [-8.84, 8.93, 36.55], [-6.78, 10.92, 36.06], [-10.02, 8.55, 34.93], [-8.63, 7.51, 33.94], [-11.28, 8.18, 33.55], [-8.03, 10.54, 32.47], [-8.76, 8.92, 31.44], [-6.84, 10.92, 31.01], [-9.95, 8.45, 30.01], [-8.45, 7.59, 28.96], [-11.02, 8.21, 28.27], [-8.04, 10.54, 27.65], [-8.03, 9.18, 26.3], [-0.89, 2.7, 38.71], [-0.78, 1.33, 37.38], [2.36, 3.66, 36.55], [0.46, 1.7, 36.06], [1.17, 3.29, 34.93], [-9.29, 10.15, 33.94], [-0.08, 2.91, 33.55], [-0.79, 1.32, 32.47], [2.43, 3.7, 31.45], [0.51, 1.72, 30.91], [1.2, 3.46, 30.01], [-9.26, 10.17, 29.01], [0.17, 3.02, 28.28], [-0.7, 1.36, 27.58], [3.14, 3.86, 26.32], [-2.21, 7.97, 38.71], [-2.1, 6.6, 37.38], [-2.91, 4.98, 36.55], [-0.86, 6.97, 36.06], [-4.09, 4.6, 34.93], [-2.71, 3.56, 33.94], [-5.35, 4.23, 33.55], [-2.1, 6.59, 32.47], [-2.84, 5.02, 31.45], [-0.81, 6.99, 30.91], [-4.08, 4.77, 30.0], [-2.69, 3.58, 29.01], [-5.11, 4.34, 28.26], [-2.03, 6.62, 27.58], [-2.17, 5.15, 26.33], [-1.55, 5.33, 38.71], [-1.44, 3.96, 37.38], [-2.25, 2.35, 36.55], [-0.2, 4.33, 36.06], [0.52, 5.92, 34.93], [1.9, 4.88, 33.94], [-0.74, 5.55, 33.55], [-1.45, 3.96, 32.47], [-2.18, 2.34, 31.44], [-0.25, 4.33, 31.01], [0.59, 5.81, 30.01], [2.09, 4.96, 28.95], [-0.49, 5.57, 28.25], [-1.45, 3.95, 27.66], [-1.38, 2.62, 26.29], [-6.82, 6.65, 38.71], [-6.71, 5.28, 37.38], [-3.57, 7.62, 36.55], [-5.47, 5.65, 36.06], [-4.75, 7.24, 34.93], [-3.37, 6.2, 33.94], [-6.01, 6.86, 33.55], [-6.71, 5.28, 32.47], [-3.5, 7.61, 31.44], [-5.52, 5.65, 31.01], [-4.68, 7.13, 30.0], [-3.18, 6.27, 28.95], [-5.75, 6.89, 28.25], [-6.72, 5.28, 27.64], [-2.76, 7.86, 26.29], [-7.48, 9.28, 38.71], [-7.37, 7.91, 37.38], [-8.18, 6.3, 36.55], [-6.12, 8.28, 36.06], [-5.41, 9.87, 34.93], [-4.02, 8.83, 33.94], [-6.67, 9.5, 33.55], [-7.37, 7.91, 32.47], [-8.11, 6.34, 31.45], [-6.08, 8.31, 30.91], [-5.39, 10.04, 30.0], [-3.99, 8.86, 29.0], [-6.43, 9.61, 28.27], [-7.29, 7.94, 27.58], [-7.42, 6.5, 26.32]], "largest_force_eV_per_A": 0.05}, "notes_on_the_results": {"known_limit": "Against measurements of liquid metals on crystals with a gap, this method's works of separation did worse than predicting no change. They are those of ideal, clean faces, and can be many times the measured ones, above all on diamond, SiC and nitrides. A slab of a rutile whose metal atoms tend to pair can relax into the paired form, as MoO₂'s did throughout in one case, and the output doesn't test for that. Our DFT code often warns that a k-mesh, which is shifted off Γ, lacks the crystal's symmetry. For 107 bulk crystals with that warning, the HSE06 gaps were within 0.1 eV of VASP's. Its effect on the slabs is untested."}, "run_times": ["structure search with the learned potential PET-MAD and D3 (160 atoms): 253 s on 16 vCPUs (AMD EPYC).", "r²SCAN+rVV10 potentials and edges of a bulk crystal in our DFT code (2 atoms): 7 s on 16 vCPUs (AMD EPYC).", "HSE06 band edges of a bulk crystal in our DFT code (2 atoms): 4 s on 16 vCPUs (AMD EPYC).", "r²SCAN+rVV10 relaxation of a slab in our DFT code, 3 runs (70 to 160 atoms): 29 to 2,908 s each on 16 vCPUs (AMD EPYC, Intel Xeon).", "r²SCAN+rVV10 single point of a slab in our DFT code, 3 runs (70 to 160 atoms): 37 to 378 s each on 16 vCPUs (AMD EPYC, Intel Xeon)."]}